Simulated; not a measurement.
{"series": "Adsorption of SiCl4 on wurtzite ZnO(10-10), beyond DFT", "what_changes": "how the surface is ended", "about": "These values are gathered from the members' own records, and the series may have further members that aren't given here. A pair of members is compared in the methods that have both. The methods disagree on it if two put it in opposite orders, each by more than any stated margin, and it's otherwise too close to tell if one is within that margin. Signs are counted likewise. A percentage is null where the mean size is within the margin. Agreement between methods doesn't show that they're right.", "quantities": [{"quantity": "adsorption energy, in eV", "methods_and_checks": ["Plane-wave PAW DFT, with one adsorbate in a periodic slab's cell. A learned potential proposed the poses, r²SCAN+rVV10 relaxed the best, and the other functionals took its lowest structure, which they relaxed again on metals and left as it was elsewhere, so another form may be lower in them. Each value is for the lowest structure found in which the adsorbate stays whole, counted from the clean slab and the free adsorbate, and is negative for binding. A member that reacted in every start, or in effect in its lowest structure, is missing. Reactions weren't searched for and no barrier was calculated, so a member with no remark on a lower product may be only metastable too. Members can also differ in their cell, as each one's coverage shows, and unlike surfaces in their slab's thickness and in how fully they're ended. The methods beyond DFT are single points on r²SCAN+rVV10's structures. The RPA takes the whole slab and PBEsol's orbitals, and rSE adds renormalised single excitations. A CCSD(T)-corrected value is RPA+rSE's on the slab, or failing that r²SCAN+rVV10's, plus CCSD(T)'s difference from it on a capped cluster."], "members": [{"member": "bare wurtzite ZnO(10-10)", "note": "0.7 per nm²; Cl partly bonded to the surface's Zn at 2.69 Å; the search also met a lower product of a reaction, at -2.75 eV in r²SCAN+rVV10; in r²SCAN+rVV10 its class is unchecked against measurements; in RPA+rSE its class is unchecked against measurements", "RPA+rSE": -0.67, "RPA": -0.46, "r²SCAN+rVV10": -0.72, "rev-vdW-DF2": -0.54, "RPBE-D3": -0.52, "HSE06-D3": -0.78, "ωB97M-V": -0.7}, {"member": "fluorinated wurtzite ZnO(10-10), with 11.9 F per nm²", "note": "0.7 per nm²; no bond to the surface; counted from a metastable form of the clean slab; the search also met a lower product of a reaction, at -1.74 eV in r²SCAN+rVV10; in r²SCAN+rVV10 its class is unchecked against measurements; in RPA+rSE its class is unchecked against measurements", "RPA+rSE": -0.48, "RPA": -0.33, "r²SCAN+rVV10": -0.54, "rev-vdW-DF2": -0.37, "RPBE-D3": -0.36, "HSE06-D3": -0.56, "ωB97M-V": -0.53}, {"member": "hydroxylated wurtzite ZnO(10-10), with 3.0 terminal OH, 3.0 bridging OH and 3.0 H₂O per nm²", "note": "0.7 per nm²; Si bonded to the surface's O at 1.75 Å, hydrogen-bonded, with 1 Si–Cl bond much stretched, with 1 O–H bond of the slab opened; the search also met a lower product of a reaction, at -1.76 eV in r²SCAN+rVV10; in r²SCAN+rVV10 its class is unchecked against measurements; its own record has a doubt; in RPA+rSE its class is unchecked against measurements; a value beyond DFT has a doubt", "RPA+rSE": -0.76, "RPA": -0.27, "r²SCAN+rVV10": -0.87, "rev-vdW-DF2": -0.37, "RPBE-D3": -0.18, "HSE06-D3": -0.86, "ωB97M-V": -0.94}], "agreement": {"margin": 0.05, "all methods": {"on_each_member's_sign": {"agree": 3, "disagree": 0}, "on_each_pair's_order": {"agree": 1, "disagree": 2}}, "RPA against RPA+rSE": {"on_each_member's_sign": {"agree": 3, "disagree": 0}, "on_each_pair's_order": {"agree": 1, "disagree": 2}, "mean_difference": 0.283, "mean_absolute_difference_as_percent_of_the_mean_size": 44.5, "mean_absolute_difference_in_changes_between_members_as_percent_of_their_mean_size": 121.4}, "r²SCAN+rVV10 against RPA+rSE": {"on_each_member's_sign": {"agree": 3, "disagree": 0}, "on_each_pair's_order": {"agree": 3, "disagree": 0}, "mean_difference": -0.0733, "mean_absolute_difference_as_percent_of_the_mean_size": 11.5, "mean_absolute_difference_in_changes_between_members_as_percent_of_their_mean_size": 21.4}, "rev-vdW-DF2 against RPA+rSE": {"on_each_member's_sign": {"agree": 3, "disagree": 0}, "on_each_pair's_order": {"agree": 1, "disagree": 1, "too_close_to_tell": 1}, "mean_difference": 0.21, "mean_absolute_difference_as_percent_of_the_mean_size": 33.0, "mean_absolute_difference_in_changes_between_members_as_percent_of_their_mean_size": 100.0}, "RPBE-D3 against RPA+rSE": {"on_each_member's_sign": {"agree": 3, "disagree": 0}, "on_each_pair's_order": {"agree": 1, "disagree": 2}, "mean_difference": 0.283, "mean_absolute_difference_as_percent_of_the_mean_size": 44.5, "mean_absolute_difference_in_changes_between_members_as_percent_of_their_mean_size": 164.3}, "HSE06-D3 against RPA+rSE": {"on_each_member's_sign": {"agree": 3, "disagree": 0}, "on_each_pair's_order": {"agree": 3, "disagree": 0}, "mean_difference": -0.0967, "mean_absolute_difference_as_percent_of_the_mean_size": 15.2, "mean_absolute_difference_in_changes_between_members_as_percent_of_their_mean_size": 10.7}, "ωB97M-V against RPA+rSE": {"on_each_member's_sign": {"agree": 3, "disagree": 0}, "on_each_pair's_order": {"agree": 3, "disagree": 0}, "mean_difference": -0.0867, "mean_absolute_difference_as_percent_of_the_mean_size": 13.6, "mean_absolute_difference_in_changes_between_members_as_percent_of_their_mean_size": 53.6}}}]}